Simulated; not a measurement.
{"formula": "Ru5AuAl6", "space_group": "Immm", "property": "orbital make-up of the electronic states", "method": {"name": "r²SCAN, with Löwdin's projections of the states", "program": "our DFT code", "known_error": "In our tests on 61 crystals, our DFT code and VASP agreed within 0.05 eV on a centre and 1 point on a share nine times in ten, but another choice of orbitals often changes a share by 10 to 60% of itself, and typically moves a centre by 0.1 eV, or by 0.3 for an early metal's d and 0.7 for a metal's p."}, "notes": ["Our DFT code projects the states on free atoms' orbitals, made orthogonal by Löwdin's method, and our own script averages over energy, so counts and shares are approximate.", "A shell's centre is the mean energy of the middle 80% of its filled states, over all its element's atoms, and its marks are the means around their 10% and 90% points. Its count includes its share of the bonds, so a formally empty shell has one too.", "Energies are from the Fermi level, and states are counted down to −12 eV, or −17 for Al 3p. A shell may have gaps between its marks, so its centre is a mean and needn't be a level. Weight in a distant band can pull a mark far out, and the centre too.", "Densities of states are of both spins, and are converged to about 5%, except beside narrow peaks and in dips. Those at the Fermi level are averaged over about 0.1 eV, so beside a steep edge they take in its tail.", "The rest of the states lies in shells that aren't named, such as most elements' outer s, or in no orbital, as between the atoms. Most metals' empty p shells aren't projected on, so their neighbours' counts and shares take in part of that weight.", "These states are calculated without spin–orbit coupling, which would split Au 5d."], "structure": {"cell": {"a": 4.242, "b": 6.04, "c": 12.679}, "sites": [["Ru", "2a", 0, 0, 0], ["Ru", "4i", 0, 0, 0.3428], ["Ru", "4j", 0.5, 0, 0.1691], ["Au", "2d", 0.5, 0, 0.5], ["Al", "4h", 0, 0.2727, 0.5], ["Al", "8l", 0, 0.238, 0.1739]], "relaxed_in": "r²SCAN", "starting_structure": "a guess, made by putting other elements into another crystal's structure, and relaxing or resizing it with learned potentials"}, "values": {"filled_shells": {"Ru 4d": {"electrons_per_atom": 7.7, "centre_eV": -2.1, "lower_mark_eV": -4.9, "upper_mark_eV": -0.5}, "Au 5d": {"electrons_per_atom": 9.5, "centre_eV": -5.93, "lower_mark_eV": -7.1, "upper_mark_eV": -3.3}, "Al 3p": {"electrons_per_atom": 2.0, "centre_eV": -3.93, "lower_mark_eV": -7.6, "upper_mark_eV": -1.1}}, "states_at_the_fermi_level_per_eV_per_atom": 0.31, "mean_states_per_eV_per_atom_in_ranges_from_the_fermi_level": {"−1.5 to 0 eV": 1.06, "−0.3 to 0 eV": 0.64, "0 to 0.3 eV": 0.25, "0 to 1.5 eV": 0.17}, "shares_at_the_fermi_level_percent": {"Ru 4d": 72, "Al 3p": 18, "Au 5d": 2, "the rest": 9}, "states_at_the_fermi_level_per_eV_per_atom_of_its_element": {"Ru 4d": 0.53, "Au 5d": 0.07, "Al 3p": 0.11}}, "ground_state": {"method": "r²SCAN", "program": "our DFT code", "energy_above_hull_meV_per_atom": 0, "magnetic_order": "none"}, "notes_on_the_results": {"notes": ["Within 1.5 eV of the Fermi level the density of states, per eV and atom and averaged over about 0.1 eV, is highest (1.47) at −1.25 eV. It stays above half of that from −1.88 to −0.18 eV, which reaches beyond those 1.5 eV. Within 1.5 eV of the Fermi level it is lowest (0.12) at +1.15 eV."]}, "run_times": {"this_property": ["Our DFT code, r²SCAN single point with density of states (12 atoms, 9×9×9 k-mesh, 16×16×16 k-mesh for the density of states): 33 s on 16 vCPUs (AMD EPYC)."]}}